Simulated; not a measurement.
{"formula": "CaLa5P6", "space_group": "C2/m", "property": "orbital make-up of the electronic states", "method": {"name": "r²SCAN+rVV10, with Löwdin's projections of the states", "program": "our DFT code", "known_error": "In our tests on 61 crystals, our DFT code and VASP agreed within 0.05 eV on a centre and 1 point on a share nine times in ten, but another choice of orbitals often changes a share by 10 to 60% of itself, and typically moves a centre by 0.1 eV, or by 0.3 for an early metal's d and 0.7 for a metal's p."}, "notes": ["Our DFT code projects the states on free atoms' orbitals, made orthogonal by Löwdin's method, and our own script averages over energy, so counts and shares are approximate.", "A shell's centre is the mean energy of the middle 80% of its filled states, over all its element's atoms, and its marks are the means around their 10% and 90% points. Its count includes its share of the bonds, so a formally empty shell has one too.", "Energies are from the Fermi level, and states are counted down to −12 eV, or −17 for La 5d and P 3p. A shell may have gaps between its marks, so its centre is a mean and needn't be a level. Weight in a distant band can pull a mark far out, and the centre too.", "Densities of states are of both spins, and are converged to about 5%, except beside narrow peaks and in dips. Those at the Fermi level are averaged over about 0.1 eV, so beside a steep edge they take in its tail.", "The rest of the states lies in shells that aren't named, such as most elements' outer s, or in no orbital, as between the atoms. Most metals' empty p shells aren't projected on, so their neighbours' counts and shares take in part of that weight.", "The empty d shell of Ca is projected on for the shares, and not for the counts.", "The d shells of Ca and La are wide enough to take in part of the neighbours' states, so their weight in the filled states and at the Fermi level can be too high.", "The f shell of La is empty in the free atom, so its count is mixed in from other states, and its weight in the filled states and at the Fermi level depends much on the projection."], "structure": {"cell": {"a": 7.376, "b": 12.787, "c": 7.371, "beta": 109.5}, "sites": [["Ca", "2a", 0, 0, 0], ["La", "2d", 0, 0.5, 0.5], ["La", "4g", 0, 0.3333, 0], ["La", "4h", 0, 0.1658, 0.5], ["P", "4i", 0.2523, 0, 0.7488], ["P", "8j", 0.2485, 0.332, 0.7497]], "relaxed_in": "r²SCAN+rVV10", "starting_structure": "a guess, made by putting other elements into a known structure and scaling its cell"}, "values": {"filled_shells": {"La 5d": {"electrons_per_atom": 1.9, "centre_eV": null, "lower_mark_eV": null, "upper_mark_eV": -0.5}, "La 4f": {"electrons_per_atom": 0.2, "centre_eV": -0.74, "lower_mark_eV": -4.1, "upper_mark_eV": -0.1}, "P 3p": {"electrons_per_atom": 4.0, "centre_eV": -1.08, "lower_mark_eV": -2.5, "upper_mark_eV": -0.3}}, "states_at_the_fermi_level_per_eV_per_atom": 0.62, "mean_states_per_eV_per_atom_in_ranges_from_the_fermi_level": {"−1.5 to 0 eV": 1.43, "−0.3 to 0 eV": 0.98, "0 to 0.3 eV": 0.26, "0 to 1.5 eV": 0.11}, "shares_at_the_fermi_level_percent": {"P 3p": 75, "La 5d": 11, "La 4f": 8, "Ca 3d": 3, "the rest": 3}, "states_at_the_fermi_level_per_eV_per_atom_of_its_element": {"Ca 3d": 0.19, "La 5d": 0.16, "La 4f": 0.12, "P 3p": 0.92}}, "ground_state": {"method": "r²SCAN+rVV10", "program": "our DFT code", "energy_above_hull_meV_per_atom": 66, "magnetic_order": "none"}, "notes_on_the_results": {"notes": ["Part of La 5d lies far down, among the s bands, which pull its lower mark down to −8.4 eV, and can pull its centre too, which comes out at −1.95 eV, so neither is given as a value.", "Within 1.5 eV of the Fermi level the density of states, per eV and atom and averaged over about 0.1 eV, is highest (1.97) at −1.10 eV. It stays above half of that from −1.43 to −0.12 eV. Unaveraged, it is under 0.002, as in a gap or a very light band, from about +0.40 to +0.70 eV."]}, "run_times": {"this_property": ["Our DFT code, r²SCAN+rVV10 single point with density of states, 2 runs (12 atoms, 180 k-points, 1,210-point k-mesh for the density of states): 59 to 60 s each on 16 vCPUs (AMD EPYC).", "Of these, the runs added for the analysis of the shells (methods run: r²SCAN+rVV10) used 16 vCPU-minutes.", "Of these, the runs added for the analysis of the Fermi level (methods run: r²SCAN+rVV10) used 16 vCPU-minutes.", "A calculation may also rest on runs that weren't added for it."]}}